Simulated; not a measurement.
{"series": "Thermal ALD on RuAl(100) with Al(CH3)2Cl and then H2", "what_changes": "the metal's precursor", "about": "These values are gathered from the members' own records, and the series may have further members that aren't given here. A pair of members is compared in the methods that have both. The methods disagree on it if two put it in opposite orders, each by more than any stated margin, and it's otherwise too close to tell if one is within that margin. Signs are counted likewise. A percentage is null where the mean size is within the margin. Agreement between methods doesn't show that they're right.", "quantities": [{"quantity": "the lowest temperature at which the precursor by itself goes on depositing its metal, or a carbide, nitride, oxide or phosphide of it, in K", "methods_and_checks": ["Our own mean-field simulations of thermal ALD on one face of the film, every 25 °C from 50 to 650 °C, with rate constants from plane-wave DFT: rev-vdW-DF2's structures and vibrations, and each functional's single points. Doses are 10 Pa of the precursor for 2 s and 100 Pa of each co-reactant for 10 s. optB88-vdW is close kin to rev-vdW-DF2, and RPBE has no dispersion, which can give a molecule a false barrier to landing. The model has only the film's own surface and buries free carbon only where a quantity says so, so it can miss the decomposition that ends a real window. It assumes that by-products never return, so that an uphill cycle can run, that a dose of Si or B limits itself, and that just one layer of a compound film can react in a cycle, and mixes freely. It also assumes that H and a co-reactant's own species don't crowd the precursor's, though in DFT's layers they do. Many windows rest on that, so a note gives rev-vdW-DF2's value with shared crowding where it differs. Each cycle has its own list of steps, whose choice can change a carbon-bearing precursor's growth hundreds of times, and decide whether there is any. A full layer can jam, since a step's products need their whole size in it, which can give a false lack of growth. Growth can be very sensitive to those sizes: making one residue 7% smaller cut one cycle's a hundredfold, and giving fragments that differ only in H their own sizes, in place of one, moved some onsets by over 200 K, in several functionals alike. Growth counts as the film's where it's near its composition, the precursor doesn't go on depositing with its residues, and no one foreign solid stays favoured, with over one atom a nm² of its foreign elements on the face, through all the doses (in unlimited growth, the precursor's) of the last cycle, or of most of the last ones where they swing. One usually is after some dose, so a real film may be impure. Growth doesn't count as self-limited where a longer dose of the precursor, or of a co-reactant with Al or Zn, was found to raise the deposit steeply, to several layers. All four functionals put every checked deposition from a halide, a carbonyl or RuO4 too far uphill, by about half of its enthalpy's mean size, so a lack of growth, or etching, may be false even where they agree. This model missed our pass mark against published processes (70% of each outcome right, and temperatures within 50 K, better than guessing their median and 75% in order). So did an earlier version, whose cases guided its changes. It ran at its own doses, on flat faces, and is fitted to no case, but wasn't built blind to any. Growth counted, self-limited or not, at any temperature that the paper tried, unless one foreign solid stayed favoured. The figures are rev-vdW-DF2's. Its new cases are too few for a pass. Of 6 processes that grew the metal, it grew it in 3, but all of those are just old cases with one more dose. In 6 that grew an oxide or a nitride, it grew no metal, but nothing else either. For 7 precursors, its temperatures of decomposition were a mean 219 K from the published ones (42% of the absolute temperature; +162 K with its sign), or 120 K (23%; +40 K) if their carbon can become graphite, against 85 K for guessing their median. Many of the published ones are only upper bounds, and one is disputed. On the old cases, which are no test of the changes, it grew the metal in 19 of the 24 that did (RPBE in 4, and rev-vdW-DF2 in 2 if every adsorbate crowds every other), and wrongly in 3 of the 11 that didn't. It was off by 78 K (16%; +58 K) in 18 lowest reported temperatures of growth, against 47 K for guessing, and by 267 K (50%; +255 K) in 8 of decomposition, or 126 K (24%; +37 K) with graphite, against 86 K. Temperatures outside 50 to 650 °C count as those ends, and without graphite 9 of the 15 precursors didn't decompose below 650 °C. Most of the processes that grew the metal burn the ligands of Ru, Rh or Ir, and none confirms the model's growth from a chloride, or of a silicide or an aluminide. The model also missed our pass mark on published processes for Co, Cu, Ni, Pt, W and four nitrides, with no silicide or aluminide among them. They were listed beforehand, but the model was then changed after runs on closely related cycles, and a few weren't calculated. In rev-vdW-DF2 it grew the metal in 13 of 15 that did (7 if every adsorbate crowds every other, and 4 in RPBE), though two of those were only a Cu precursor's own decomposition. The count stayed at 13 until more of nitrogen's steps were added, which made it 14, but that came after these results had been seen, so the gain is no test. It grew the metal in just 2 of 12 more that had been set aside as poorer tests. It grew a conducting nitride in 2 of 10 that did, and only from 450 °C. Of 28 that gave an oxide, another nitride or nothing, it wrongly grew the conductor in 11 (4 with that crowding), and nothing in 14. With O₂ or O₃ as the only co-reactant, all 12 processes of Co, Cu, Ni and W really gave oxides, but it gave the metal in 7. It was off by a mean 122 K (23% of the absolute temperature; +89 K with its sign) in 11 lowest reported temperatures of growth, most of all on the nitrides, against 79 K for guessing their median. In 11 temperatures of decomposition, many only bounds and none on Cu or Ni, it was off by 264 K (51%; +264 K), or 135 K (26%; +84 K) with graphite, against 66 K. Those figures count as 650 °C the 2 that didn't grow below that, and the 7 that didn't decompose (1 with graphite)."], "members": [{"member": "Ru(C6H6)(chd)", "note": "No temperature can be given in r²SCAN+rVV10 and RPBE. Any metal from the precursor by itself grows at this compound face's rates, though it would soon cover the face, so such growth may be false. The precursor's carbon has no sink in the model's main runs, so any that stays shuts the face, and limits the growth by assumption. A lack of deposition by the precursor alone, or a window's upper end, is therefore no sign that it's stable. In the other limit, if its carbon can also become graphite with no barrier, which may be too easy, the precursor alone first goes on depositing at 475 °C in rev-vdW-DF2. Only bare C atoms and chains become graphite, so any other fragments can jam the face, and delay that by over 100 K.", "rev-vdW-DF2": 873.0, "optB88-vdW": 848.0}, {"member": "Ru(CO)5", "note": "Any metal from the precursor by itself grows at this compound face's rates, though it would soon cover the face, so such growth may be false. The precursor's carbon has no sink in the model's main runs, so any that stays shuts the face, and limits the growth by assumption. A lack of deposition by the precursor alone, or a window's upper end, is therefore no sign that it's stable. In the other limit, if its carbon can also become graphite with no barrier, which may be too easy, the precursor alone first goes on depositing at 425 °C in rev-vdW-DF2. Only bare C atoms and chains become graphite, so any other fragments can jam the face, and delay that by over 100 K.", "rev-vdW-DF2": 698.0, "r²SCAN+rVV10": 773.0, "optB88-vdW": 698.0, "RPBE": 798.0}, {"member": "Ru(EtCp)2", "note": "No temperature can be given in rev-vdW-DF2, r²SCAN+rVV10, optB88-vdW and RPBE. Its outcome depends on steps whose tops weren't found. The precursor's carbon has no sink in the model's main runs, so any that stays shuts the face, and limits the growth by assumption. A lack of deposition by the precursor alone, or a window's upper end, is therefore no sign that it's stable. In the other limit, if its carbon can also become graphite with no barrier, which may be too easy, the precursor alone still stops up to 650 °C in rev-vdW-DF2. Other residues, or fragments that don't reach bare C, can still shut the face, so that is no sign of stability either."}, {"member": "Ru(Me-amd)2(CO)2", "note": "No temperature can be given in RPBE. Its outcome depends on steps whose tops weren't found. Any metal from the precursor by itself grows at this compound face's rates, though it would soon cover the face, so such growth may be false. As the precursor lands, a ligand already lets go of much of its hold on the metal, so its binding includes that, and its first barriers aren't those of the whole molecule. Whether a search finds such a form is partly chance, and can make similar precursors' binding differ by over 2 eV. The precursor's carbon has no sink in the model's main runs, so any that stays shuts the face, and limits the growth by assumption. A lack of deposition by the precursor alone, or a window's upper end, is therefore no sign that it's stable. In the other limit, if its carbon can also become graphite with no barrier, which may be too easy, the precursor alone first goes on depositing at 400 °C in rev-vdW-DF2. Only bare C atoms and chains become graphite, so any other fragments can jam the face, and delay that by over 100 K.", "rev-vdW-DF2": 673.0, "r²SCAN+rVV10": 723.0, "optB88-vdW": 698.0}, {"member": "Ru(acac)2(CO)2", "note": "No temperature can be given in rev-vdW-DF2, r²SCAN+rVV10, optB88-vdW and RPBE. As the precursor lands, a ligand already lets go of much of its hold on the metal, so its binding includes that, and its first barriers aren't those of the whole molecule. Whether a search finds such a form is partly chance, and can make similar precursors' binding differ by over 2 eV. The precursor's carbon has no sink in the model's main runs, so any that stays shuts the face, and limits the growth by assumption. A lack of deposition by the precursor alone, or a window's upper end, is therefore no sign that it's stable. In the other limit, if its carbon can also become graphite with no barrier, which may be too easy, the precursor alone still stops up to 650 °C in rev-vdW-DF2. Other residues, or fragments that don't reach bare C, can still shut the face, so that is no sign of stability either. Near or below the simulated amounts of O*, DFT's layers rebuild the face or react, so their saturation is unsure, and a real face may go on reacting."}, {"member": "Ru(acac)3", "note": "No temperature can be given in rev-vdW-DF2, r²SCAN+rVV10, optB88-vdW and RPBE. The precursor's carbon has no sink in the model's main runs, so any that stays shuts the face, and limits the growth by assumption. A lack of deposition by the precursor alone, or a window's upper end, is therefore no sign that it's stable. In the other limit, if its carbon can also become graphite with no barrier, which may be too easy, the precursor alone still stops up to 650 °C in rev-vdW-DF2. Other residues, or fragments that don't reach bare C, can still shut the face, so that is no sign of stability either. Near or below the simulated amounts of O*, DFT's layers rebuild the face or react, so their saturation is unsure, and a real face may go on reacting."}, {"member": "Ru(chd)(CO)3", "note": "No temperature can be given in RPBE. Any metal from the precursor by itself grows at this compound face's rates, though it would soon cover the face, so such growth may be false. The precursor's carbon has no sink in the model's main runs, so any that stays shuts the face, and limits the growth by assumption. A lack of deposition by the precursor alone, or a window's upper end, is therefore no sign that it's stable. In the other limit, if its carbon can also become graphite with no barrier, which may be too easy, the precursor alone first goes on depositing at 425 °C in rev-vdW-DF2. Only bare C atoms and chains become graphite, so any other fragments can jam the face, and delay that by over 100 K.", "rev-vdW-DF2": 698.0, "r²SCAN+rVV10": 773.0, "optB88-vdW": 698.0}, {"member": "Ru(dmbd)(CO)3", "note": "No temperature can be given in RPBE. Any metal from the precursor by itself grows at this compound face's rates, though it would soon cover the face, so such growth may be false. The precursor's carbon has no sink in the model's main runs, so any that stays shuts the face, and limits the growth by assumption. A lack of deposition by the precursor alone, or a window's upper end, is therefore no sign that it's stable. In the other limit, if its carbon can also become graphite with no barrier, which may be too easy, the precursor alone first goes on depositing at 425 °C in rev-vdW-DF2. Only bare C atoms and chains become graphite, so any other fragments can jam the face, and delay that by over 100 K.", "rev-vdW-DF2": 698.0, "r²SCAN+rVV10": 773.0, "optB88-vdW": 698.0}, {"member": "Ru(tmm)(CO)3", "note": "With shared crowding, 698 K. Any metal from the precursor by itself grows at this compound face's rates, though it would soon cover the face, so such growth may be false. The precursor's carbon has no sink in the model's main runs, so any that stays shuts the face, and limits the growth by assumption. A lack of deposition by the precursor alone, or a window's upper end, is therefore no sign that it's stable. In the other limit, if its carbon can also become graphite with no barrier, which may be too easy, the precursor alone first goes on depositing at 400 °C in rev-vdW-DF2. Only bare C atoms and chains become graphite, so any other fragments can jam the face, and delay that by over 100 K.", "rev-vdW-DF2": 673.0, "r²SCAN+rVV10": 698.0, "optB88-vdW": 698.0, "RPBE": 823.0}, {"member": "Ru3(CO)12", "note": "Any metal from the precursor by itself grows at this compound face's rates, though it would soon cover the face, so such growth may be false. The precursor's carbon has no sink in the model's main runs, so any that stays shuts the face, and limits the growth by assumption. A lack of deposition by the precursor alone, or a window's upper end, is therefore no sign that it's stable. In the other limit, if its carbon can also become graphite with no barrier, which may be too easy, the precursor alone first goes on depositing at 425 °C in rev-vdW-DF2. Only bare C atoms and chains become graphite, so any other fragments can jam the face, and delay that by over 100 K.", "rev-vdW-DF2": 698.0, "r²SCAN+rVV10": 773.0, "optB88-vdW": 698.0, "RPBE": 798.0}, {"member": "RuCl4", "note": "Any metal from the precursor by itself grows at this compound face's rates, though it would soon cover the face, so such growth may be false. RuCl3 (which is assumed to be as volatile as RuI3) leaves as fast as its vapour pressure in the model allows at 400 to 600 °C in rev-vdW-DF2; 350 to 600 °C in r²SCAN+rVV10; 425 to 650 °C in optB88-vdW. That rate is an upper bound, and the pressure can be several powers of ten off, so any etching, onset or end of growth there is unsure. Each functional takes free RuCl4 at its own lowest spin, with 0 unpaired electrons in rev-vdW-DF2, but 4 in r²SCAN+rVV10. On the face they all began from rev-vdW-DF2's spin, so one that favours another may bind it too weakly, by up to several tenths of an eV.", "rev-vdW-DF2": 548.0, "optB88-vdW": 548.0, "RPBE": 473.0}, {"member": "RuCp2", "note": "No temperature can be given in rev-vdW-DF2, r²SCAN+rVV10, optB88-vdW and RPBE. The precursor's carbon has no sink in the model's main runs, so any that stays shuts the face, and limits the growth by assumption. A lack of deposition by the precursor alone, or a window's upper end, is therefore no sign that it's stable. In the other limit, if its carbon can also become graphite with no barrier, which may be too easy, the precursor alone first goes on depositing at 525 °C in rev-vdW-DF2. Only bare C atoms and chains become graphite, so any other fragments can jam the face, and delay that by over 100 K."}, {"member": "RuF5", "note": "None up to 923 K in rev-vdW-DF2, r²SCAN+rVV10, optB88-vdW and RPBE. AlF or AlF3 or RuF4 (which is assumed to be as volatile as RhF4) leaves as fast as its vapour pressure in the model allows at 375 °C in rev-vdW-DF2; 175 and 475 to 525 °C in r²SCAN+rVV10; 150 to 175 and 425 °C in optB88-vdW. That rate is an upper bound, and the pressure can be several powers of ten off, so any etching, onset or end of growth there is unsure. Near or below the simulated amounts of F*, DFT's layers rebuild the face or react, so their saturation is unsure, and a real face may go on reacting."}, {"member": "RuH2(PF3)4", "note": "None up to 923 K in RPBE. With shared crowding, 698 K. Any metal from the precursor by itself grows at this compound face's rates, though it would soon cover the face, so such growth may be false. AlF3 leaves as fast as its vapour pressure in the model allows at 425 °C in optB88-vdW. That rate is an upper bound, and the pressure can be several powers of ten off, so any etching, onset or end of growth there is unsure.", "rev-vdW-DF2": 673.0, "r²SCAN+rVV10": 723.0, "optB88-vdW": 798.0}, {"member": "RuO4", "note": "None up to 923 K in rev-vdW-DF2, r²SCAN+rVV10, optB88-vdW and RPBE. Near or below the simulated amounts of O*, DFT's layers rebuild the face or react, so their saturation is unsure, and a real face may go on reacting."}, {"member": "[RuCl2(CO)3]2", "note": "Any metal from the precursor by itself grows at this compound face's rates, though it would soon cover the face, so such growth may be false. The precursor's carbon has no sink in the model's main runs, so any that stays shuts the face, and limits the growth by assumption. A lack of deposition by the precursor alone, or a window's upper end, is therefore no sign that it's stable. In the other limit, if its carbon can also become graphite with no barrier, which may be too easy, the precursor alone first goes on depositing at 475 °C in rev-vdW-DF2. Only bare C atoms and chains become graphite, so any other fragments can jam the face, and delay that by over 100 K.", "rev-vdW-DF2": 748.0, "r²SCAN+rVV10": 798.0, "optB88-vdW": 798.0, "RPBE": 848.0}]}, {"quantity": "the lowest temperature at which one dose of the precursor by itself leaves a C atom a nm² in broken ligands, in K", "methods_and_checks": ["Our own mean-field simulations of thermal ALD on one face of the film, every 25 °C from 50 to 650 °C, with rate constants from plane-wave DFT: rev-vdW-DF2's structures and vibrations, and each functional's single points. Doses are 10 Pa of the precursor for 2 s and 100 Pa of each co-reactant for 10 s. optB88-vdW is close kin to rev-vdW-DF2, and RPBE has no dispersion, which can give a molecule a false barrier to landing. The model has only the film's own surface and buries free carbon only where a quantity says so, so it can miss the decomposition that ends a real window. It assumes that by-products never return, so that an uphill cycle can run, that a dose of Si or B limits itself, and that just one layer of a compound film can react in a cycle, and mixes freely. It also assumes that H and a co-reactant's own species don't crowd the precursor's, though in DFT's layers they do. Many windows rest on that, so a note gives rev-vdW-DF2's value with shared crowding where it differs. Each cycle has its own list of steps, whose choice can change a carbon-bearing precursor's growth hundreds of times, and decide whether there is any. A full layer can jam, since a step's products need their whole size in it, which can give a false lack of growth. Growth can be very sensitive to those sizes: making one residue 7% smaller cut one cycle's a hundredfold, and giving fragments that differ only in H their own sizes, in place of one, moved some onsets by over 200 K, in several functionals alike. Growth counts as the film's where it's near its composition, the precursor doesn't go on depositing with its residues, and no one foreign solid stays favoured, with over one atom a nm² of its foreign elements on the face, through all the doses (in unlimited growth, the precursor's) of the last cycle, or of most of the last ones where they swing. One usually is after some dose, so a real film may be impure. Growth doesn't count as self-limited where a longer dose of the precursor, or of a co-reactant with Al or Zn, was found to raise the deposit steeply, to several layers. All four functionals put every checked deposition from a halide, a carbonyl or RuO4 too far uphill, by about half of its enthalpy's mean size, so a lack of growth, or etching, may be false even where they agree. This model missed our pass mark against published processes (70% of each outcome right, and temperatures within 50 K, better than guessing their median and 75% in order). So did an earlier version, whose cases guided its changes. It ran at its own doses, on flat faces, and is fitted to no case, but wasn't built blind to any. Growth counted, self-limited or not, at any temperature that the paper tried, unless one foreign solid stayed favoured. The figures are rev-vdW-DF2's. Its new cases are too few for a pass. Of 6 processes that grew the metal, it grew it in 3, but all of those are just old cases with one more dose. In 6 that grew an oxide or a nitride, it grew no metal, but nothing else either. For 7 precursors, its temperatures of decomposition were a mean 219 K from the published ones (42% of the absolute temperature; +162 K with its sign), or 120 K (23%; +40 K) if their carbon can become graphite, against 85 K for guessing their median. Many of the published ones are only upper bounds, and one is disputed. On the old cases, which are no test of the changes, it grew the metal in 19 of the 24 that did (RPBE in 4, and rev-vdW-DF2 in 2 if every adsorbate crowds every other), and wrongly in 3 of the 11 that didn't. It was off by 78 K (16%; +58 K) in 18 lowest reported temperatures of growth, against 47 K for guessing, and by 267 K (50%; +255 K) in 8 of decomposition, or 126 K (24%; +37 K) with graphite, against 86 K. Temperatures outside 50 to 650 °C count as those ends, and without graphite 9 of the 15 precursors didn't decompose below 650 °C. Most of the processes that grew the metal burn the ligands of Ru, Rh or Ir, and none confirms the model's growth from a chloride, or of a silicide or an aluminide. The model also missed our pass mark on published processes for Co, Cu, Ni, Pt, W and four nitrides, with no silicide or aluminide among them. They were listed beforehand, but the model was then changed after runs on closely related cycles, and a few weren't calculated. In rev-vdW-DF2 it grew the metal in 13 of 15 that did (7 if every adsorbate crowds every other, and 4 in RPBE), though two of those were only a Cu precursor's own decomposition. The count stayed at 13 until more of nitrogen's steps were added, which made it 14, but that came after these results had been seen, so the gain is no test. It grew the metal in just 2 of 12 more that had been set aside as poorer tests. It grew a conducting nitride in 2 of 10 that did, and only from 450 °C. Of 28 that gave an oxide, another nitride or nothing, it wrongly grew the conductor in 11 (4 with that crowding), and nothing in 14. With O₂ or O₃ as the only co-reactant, all 12 processes of Co, Cu, Ni and W really gave oxides, but it gave the metal in 7. It was off by a mean 122 K (23% of the absolute temperature; +89 K with its sign) in 11 lowest reported temperatures of growth, most of all on the nitrides, against 79 K for guessing their median. In 11 temperatures of decomposition, many only bounds and none on Cu or Ni, it was off by 264 K (51%; +264 K), or 135 K (26%; +84 K) with graphite, against 66 K. Those figures count as 650 °C the 2 that didn't grow below that, and the 7 that didn't decompose (1 with graphite)."], "members": [{"member": "Ru(C6H6)(chd)", "note": "None up to 923 K in RPBE. Perhaps lower in rev-vdW-DF2 and optB88-vdW. Any metal from the precursor by itself grows at this compound face's rates, though it would soon cover the face, so such growth may be false. The precursor's carbon has no sink in the model's main runs, so any that stays shuts the face, and limits the growth by assumption. A lack of deposition by the precursor alone, or a window's upper end, is therefore no sign that it's stable. In the other limit, if its carbon can also become graphite with no barrier, which may be too easy, the precursor alone first goes on depositing at 475 °C in rev-vdW-DF2. Only bare C atoms and chains become graphite, so any other fragments can jam the face, and delay that by over 100 K.", "rev-vdW-DF2": 323.0, "r²SCAN+rVV10": 848.0, "optB88-vdW": 323.0}, {"member": "Ru(CO)5", "note": "None up to 923 K in rev-vdW-DF2, r²SCAN+rVV10, optB88-vdW and RPBE. Any metal from the precursor by itself grows at this compound face's rates, though it would soon cover the face, so such growth may be false. The precursor's carbon has no sink in the model's main runs, so any that stays shuts the face, and limits the growth by assumption. A lack of deposition by the precursor alone, or a window's upper end, is therefore no sign that it's stable. In the other limit, if its carbon can also become graphite with no barrier, which may be too easy, the precursor alone first goes on depositing at 425 °C in rev-vdW-DF2. Only bare C atoms and chains become graphite, so any other fragments can jam the face, and delay that by over 100 K."}, {"member": "Ru(EtCp)2", "note": "None up to 923 K in rev-vdW-DF2, r²SCAN+rVV10, optB88-vdW and RPBE. Its outcome depends on steps whose tops weren't found. The precursor's carbon has no sink in the model's main runs, so any that stays shuts the face, and limits the growth by assumption. A lack of deposition by the precursor alone, or a window's upper end, is therefore no sign that it's stable. In the other limit, if its carbon can also become graphite with no barrier, which may be too easy, the precursor alone still stops up to 650 °C in rev-vdW-DF2. Other residues, or fragments that don't reach bare C, can still shut the face, so that is no sign of stability either."}, {"member": "Ru(Me-amd)2(CO)2", "note": "None up to 923 K in RPBE. Its outcome depends on steps whose tops weren't found. Any metal from the precursor by itself grows at this compound face's rates, though it would soon cover the face, so such growth may be false. As the precursor lands, a ligand already lets go of much of its hold on the metal, so its binding includes that, and its first barriers aren't those of the whole molecule. Whether a search finds such a form is partly chance, and can make similar precursors' binding differ by over 2 eV. The precursor's carbon has no sink in the model's main runs, so any that stays shuts the face, and limits the growth by assumption. A lack of deposition by the precursor alone, or a window's upper end, is therefore no sign that it's stable. In the other limit, if its carbon can also become graphite with no barrier, which may be too easy, the precursor alone first goes on depositing at 400 °C in rev-vdW-DF2. Only bare C atoms and chains become graphite, so any other fragments can jam the face, and delay that by over 100 K.", "rev-vdW-DF2": 523.0, "optB88-vdW": 548.0}, {"member": "Ru(acac)2(CO)2", "note": "Perhaps lower in rev-vdW-DF2, r²SCAN+rVV10, optB88-vdW and RPBE. As the precursor lands, a ligand already lets go of much of its hold on the metal, so its binding includes that, and its first barriers aren't those of the whole molecule. Whether a search finds such a form is partly chance, and can make similar precursors' binding differ by over 2 eV. The precursor's carbon has no sink in the model's main runs, so any that stays shuts the face, and limits the growth by assumption. A lack of deposition by the precursor alone, or a window's upper end, is therefore no sign that it's stable. In the other limit, if its carbon can also become graphite with no barrier, which may be too easy, the precursor alone still stops up to 650 °C in rev-vdW-DF2. Other residues, or fragments that don't reach bare C, can still shut the face, so that is no sign of stability either. Near or below the simulated amounts of O*, DFT's layers rebuild the face or react, so their saturation is unsure, and a real face may go on reacting.", "rev-vdW-DF2": 323.0, "r²SCAN+rVV10": 323.0, "optB88-vdW": 323.0, "RPBE": 323.0}, {"member": "Ru(acac)3", "note": "Perhaps lower in rev-vdW-DF2, r²SCAN+rVV10 and optB88-vdW. The precursor's carbon has no sink in the model's main runs, so any that stays shuts the face, and limits the growth by assumption. A lack of deposition by the precursor alone, or a window's upper end, is therefore no sign that it's stable. In the other limit, if its carbon can also become graphite with no barrier, which may be too easy, the precursor alone still stops up to 650 °C in rev-vdW-DF2. Other residues, or fragments that don't reach bare C, can still shut the face, so that is no sign of stability either. Near or below the simulated amounts of O*, DFT's layers rebuild the face or react, so their saturation is unsure, and a real face may go on reacting.", "rev-vdW-DF2": 323.0, "r²SCAN+rVV10": 323.0, "optB88-vdW": 323.0, "RPBE": 348.0}, {"member": "Ru(chd)(CO)3", "note": "None up to 923 K in rev-vdW-DF2, r²SCAN+rVV10, optB88-vdW and RPBE. Any metal from the precursor by itself grows at this compound face's rates, though it would soon cover the face, so such growth may be false. The precursor's carbon has no sink in the model's main runs, so any that stays shuts the face, and limits the growth by assumption. A lack of deposition by the precursor alone, or a window's upper end, is therefore no sign that it's stable. In the other limit, if its carbon can also become graphite with no barrier, which may be too easy, the precursor alone first goes on depositing at 425 °C in rev-vdW-DF2. Only bare C atoms and chains become graphite, so any other fragments can jam the face, and delay that by over 100 K."}, {"member": "Ru(dmbd)(CO)3", "note": "None up to 923 K in RPBE. Any metal from the precursor by itself grows at this compound face's rates, though it would soon cover the face, so such growth may be false. The precursor's carbon has no sink in the model's main runs, so any that stays shuts the face, and limits the growth by assumption. A lack of deposition by the precursor alone, or a window's upper end, is therefore no sign that it's stable. In the other limit, if its carbon can also become graphite with no barrier, which may be too easy, the precursor alone first goes on depositing at 425 °C in rev-vdW-DF2. Only bare C atoms and chains become graphite, so any other fragments can jam the face, and delay that by over 100 K."}, {"member": "Ru(tmm)(CO)3", "note": "None up to 923 K in RPBE. With shared crowding, 673 K. Any metal from the precursor by itself grows at this compound face's rates, though it would soon cover the face, so such growth may be false. The precursor's carbon has no sink in the model's main runs, so any that stays shuts the face, and limits the growth by assumption. A lack of deposition by the precursor alone, or a window's upper end, is therefore no sign that it's stable. In the other limit, if its carbon can also become graphite with no barrier, which may be too easy, the precursor alone first goes on depositing at 400 °C in rev-vdW-DF2. Only bare C atoms and chains become graphite, so any other fragments can jam the face, and delay that by over 100 K.", "r²SCAN+rVV10": 698.0}, {"member": "Ru3(CO)12", "note": "None up to 923 K in rev-vdW-DF2, r²SCAN+rVV10, optB88-vdW and RPBE. Any metal from the precursor by itself grows at this compound face's rates, though it would soon cover the face, so such growth may be false. The precursor's carbon has no sink in the model's main runs, so any that stays shuts the face, and limits the growth by assumption. A lack of deposition by the precursor alone, or a window's upper end, is therefore no sign that it's stable. In the other limit, if its carbon can also become graphite with no barrier, which may be too easy, the precursor alone first goes on depositing at 425 °C in rev-vdW-DF2. Only bare C atoms and chains become graphite, so any other fragments can jam the face, and delay that by over 100 K."}, {"member": "RuCp2", "note": "None up to 923 K in RPBE. The precursor's carbon has no sink in the model's main runs, so any that stays shuts the face, and limits the growth by assumption. A lack of deposition by the precursor alone, or a window's upper end, is therefore no sign that it's stable. In the other limit, if its carbon can also become graphite with no barrier, which may be too easy, the precursor alone first goes on depositing at 525 °C in rev-vdW-DF2. Only bare C atoms and chains become graphite, so any other fragments can jam the face, and delay that by over 100 K.", "rev-vdW-DF2": 723.0, "r²SCAN+rVV10": 748.0, "optB88-vdW": 623.0}, {"member": "[RuCl2(CO)3]2", "note": "None up to 923 K in rev-vdW-DF2, r²SCAN+rVV10, optB88-vdW and RPBE. Any metal from the precursor by itself grows at this compound face's rates, though it would soon cover the face, so such growth may be false. The precursor's carbon has no sink in the model's main runs, so any that stays shuts the face, and limits the growth by assumption. A lack of deposition by the precursor alone, or a window's upper end, is therefore no sign that it's stable. In the other limit, if its carbon can also become graphite with no barrier, which may be too easy, the precursor alone first goes on depositing at 475 °C in rev-vdW-DF2. Only bare C atoms and chains become graphite, so any other fragments can jam the face, and delay that by over 100 K."}]}, {"quantity": "the lowest temperature at which the precursor by itself goes on depositing if its carbon can also become graphite with no barrier, in K", "methods_and_checks": ["Our own mean-field simulations of thermal ALD on one face of the film, every 25 °C from 50 to 650 °C, with rate constants from plane-wave DFT: rev-vdW-DF2's structures and vibrations, and each functional's single points. Doses are 10 Pa of the precursor for 2 s and 100 Pa of each co-reactant for 10 s. optB88-vdW is close kin to rev-vdW-DF2, and RPBE has no dispersion, which can give a molecule a false barrier to landing. The model has only the film's own surface and buries free carbon only where a quantity says so, so it can miss the decomposition that ends a real window. It assumes that by-products never return, so that an uphill cycle can run, that a dose of Si or B limits itself, and that just one layer of a compound film can react in a cycle, and mixes freely. It also assumes that H and a co-reactant's own species don't crowd the precursor's, though in DFT's layers they do. Many windows rest on that, so a note gives rev-vdW-DF2's value with shared crowding where it differs. Each cycle has its own list of steps, whose choice can change a carbon-bearing precursor's growth hundreds of times, and decide whether there is any. A full layer can jam, since a step's products need their whole size in it, which can give a false lack of growth. Growth can be very sensitive to those sizes: making one residue 7% smaller cut one cycle's a hundredfold, and giving fragments that differ only in H their own sizes, in place of one, moved some onsets by over 200 K, in several functionals alike. Growth counts as the film's where it's near its composition, the precursor doesn't go on depositing with its residues, and no one foreign solid stays favoured, with over one atom a nm² of its foreign elements on the face, through all the doses (in unlimited growth, the precursor's) of the last cycle, or of most of the last ones where they swing. One usually is after some dose, so a real film may be impure. Growth doesn't count as self-limited where a longer dose of the precursor, or of a co-reactant with Al or Zn, was found to raise the deposit steeply, to several layers. All four functionals put every checked deposition from a halide, a carbonyl or RuO4 too far uphill, by about half of its enthalpy's mean size, so a lack of growth, or etching, may be false even where they agree. This model missed our pass mark against published processes (70% of each outcome right, and temperatures within 50 K, better than guessing their median and 75% in order). So did an earlier version, whose cases guided its changes. It ran at its own doses, on flat faces, and is fitted to no case, but wasn't built blind to any. Growth counted, self-limited or not, at any temperature that the paper tried, unless one foreign solid stayed favoured. The figures are rev-vdW-DF2's. Its new cases are too few for a pass. Of 6 processes that grew the metal, it grew it in 3, but all of those are just old cases with one more dose. In 6 that grew an oxide or a nitride, it grew no metal, but nothing else either. For 7 precursors, its temperatures of decomposition were a mean 219 K from the published ones (42% of the absolute temperature; +162 K with its sign), or 120 K (23%; +40 K) if their carbon can become graphite, against 85 K for guessing their median. Many of the published ones are only upper bounds, and one is disputed. On the old cases, which are no test of the changes, it grew the metal in 19 of the 24 that did (RPBE in 4, and rev-vdW-DF2 in 2 if every adsorbate crowds every other), and wrongly in 3 of the 11 that didn't. It was off by 78 K (16%; +58 K) in 18 lowest reported temperatures of growth, against 47 K for guessing, and by 267 K (50%; +255 K) in 8 of decomposition, or 126 K (24%; +37 K) with graphite, against 86 K. Temperatures outside 50 to 650 °C count as those ends, and without graphite 9 of the 15 precursors didn't decompose below 650 °C. Most of the processes that grew the metal burn the ligands of Ru, Rh or Ir, and none confirms the model's growth from a chloride, or of a silicide or an aluminide. The model also missed our pass mark on published processes for Co, Cu, Ni, Pt, W and four nitrides, with no silicide or aluminide among them. They were listed beforehand, but the model was then changed after runs on closely related cycles, and a few weren't calculated. In rev-vdW-DF2 it grew the metal in 13 of 15 that did (7 if every adsorbate crowds every other, and 4 in RPBE), though two of those were only a Cu precursor's own decomposition. The count stayed at 13 until more of nitrogen's steps were added, which made it 14, but that came after these results had been seen, so the gain is no test. It grew the metal in just 2 of 12 more that had been set aside as poorer tests. It grew a conducting nitride in 2 of 10 that did, and only from 450 °C. Of 28 that gave an oxide, another nitride or nothing, it wrongly grew the conductor in 11 (4 with that crowding), and nothing in 14. With O₂ or O₃ as the only co-reactant, all 12 processes of Co, Cu, Ni and W really gave oxides, but it gave the metal in 7. It was off by a mean 122 K (23% of the absolute temperature; +89 K with its sign) in 11 lowest reported temperatures of growth, most of all on the nitrides, against 79 K for guessing their median. In 11 temperatures of decomposition, many only bounds and none on Cu or Ni, it was off by 264 K (51%; +264 K), or 135 K (26%; +84 K) with graphite, against 66 K. Those figures count as 650 °C the 2 that didn't grow below that, and the 7 that didn't decompose (1 with graphite)."], "members": [{"member": "Ru(C6H6)(chd)", "note": "No temperature can be given in r²SCAN+rVV10 and RPBE. Any metal from the precursor by itself grows at this compound face's rates, though it would soon cover the face, so such growth may be false. The precursor's carbon has no sink in the model's main runs, so any that stays shuts the face, and limits the growth by assumption. A lack of deposition by the precursor alone, or a window's upper end, is therefore no sign that it's stable. In the other limit, if its carbon can also become graphite with no barrier, which may be too easy, the precursor alone first goes on depositing at 475 °C in rev-vdW-DF2. Only bare C atoms and chains become graphite, so any other fragments can jam the face, and delay that by over 100 K.", "rev-vdW-DF2": 748.0, "optB88-vdW": 723.0}, {"member": "Ru(CO)5", "note": "Any metal from the precursor by itself grows at this compound face's rates, though it would soon cover the face, so such growth may be false. The precursor's carbon has no sink in the model's main runs, so any that stays shuts the face, and limits the growth by assumption. A lack of deposition by the precursor alone, or a window's upper end, is therefore no sign that it's stable. In the other limit, if its carbon can also become graphite with no barrier, which may be too easy, the precursor alone first goes on depositing at 425 °C in rev-vdW-DF2. Only bare C atoms and chains become graphite, so any other fragments can jam the face, and delay that by over 100 K.", "rev-vdW-DF2": 698.0, "r²SCAN+rVV10": 773.0, "optB88-vdW": 698.0, "RPBE": 798.0}, {"member": "Ru(EtCp)2", "note": "No temperature can be given in rev-vdW-DF2, r²SCAN+rVV10, optB88-vdW and RPBE. Its outcome depends on steps whose tops weren't found. The precursor's carbon has no sink in the model's main runs, so any that stays shuts the face, and limits the growth by assumption. A lack of deposition by the precursor alone, or a window's upper end, is therefore no sign that it's stable. In the other limit, if its carbon can also become graphite with no barrier, which may be too easy, the precursor alone still stops up to 650 °C in rev-vdW-DF2. Other residues, or fragments that don't reach bare C, can still shut the face, so that is no sign of stability either."}, {"member": "Ru(Me-amd)2(CO)2", "note": "No temperature can be given in RPBE. Its outcome depends on steps whose tops weren't found. Any metal from the precursor by itself grows at this compound face's rates, though it would soon cover the face, so such growth may be false. As the precursor lands, a ligand already lets go of much of its hold on the metal, so its binding includes that, and its first barriers aren't those of the whole molecule. Whether a search finds such a form is partly chance, and can make similar precursors' binding differ by over 2 eV. The precursor's carbon has no sink in the model's main runs, so any that stays shuts the face, and limits the growth by assumption. A lack of deposition by the precursor alone, or a window's upper end, is therefore no sign that it's stable. In the other limit, if its carbon can also become graphite with no barrier, which may be too easy, the precursor alone first goes on depositing at 400 °C in rev-vdW-DF2. Only bare C atoms and chains become graphite, so any other fragments can jam the face, and delay that by over 100 K.", "rev-vdW-DF2": 673.0, "r²SCAN+rVV10": 723.0, "optB88-vdW": 698.0}, {"member": "Ru(acac)2(CO)2", "note": "No temperature can be given in rev-vdW-DF2, r²SCAN+rVV10 and optB88-vdW. As the precursor lands, a ligand already lets go of much of its hold on the metal, so its binding includes that, and its first barriers aren't those of the whole molecule. Whether a search finds such a form is partly chance, and can make similar precursors' binding differ by over 2 eV. The precursor's carbon has no sink in the model's main runs, so any that stays shuts the face, and limits the growth by assumption. A lack of deposition by the precursor alone, or a window's upper end, is therefore no sign that it's stable. In the other limit, if its carbon can also become graphite with no barrier, which may be too easy, the precursor alone still stops up to 650 °C in rev-vdW-DF2. Other residues, or fragments that don't reach bare C, can still shut the face, so that is no sign of stability either. Near or below the simulated amounts of O*, DFT's layers rebuild the face or react, so their saturation is unsure, and a real face may go on reacting.", "RPBE": 898.0}, {"member": "Ru(acac)3", "note": "No temperature can be given in rev-vdW-DF2, r²SCAN+rVV10, optB88-vdW and RPBE. With shared crowding, 923 K. The precursor's carbon has no sink in the model's main runs, so any that stays shuts the face, and limits the growth by assumption. A lack of deposition by the precursor alone, or a window's upper end, is therefore no sign that it's stable. In the other limit, if its carbon can also become graphite with no barrier, which may be too easy, the precursor alone still stops up to 650 °C in rev-vdW-DF2. Other residues, or fragments that don't reach bare C, can still shut the face, so that is no sign of stability either. Near or below the simulated amounts of O*, DFT's layers rebuild the face or react, so their saturation is unsure, and a real face may go on reacting."}, {"member": "Ru(chd)(CO)3", "note": "No temperature can be given in RPBE. Any metal from the precursor by itself grows at this compound face's rates, though it would soon cover the face, so such growth may be false. The precursor's carbon has no sink in the model's main runs, so any that stays shuts the face, and limits the growth by assumption. A lack of deposition by the precursor alone, or a window's upper end, is therefore no sign that it's stable. In the other limit, if its carbon can also become graphite with no barrier, which may be too easy, the precursor alone first goes on depositing at 425 °C in rev-vdW-DF2. Only bare C atoms and chains become graphite, so any other fragments can jam the face, and delay that by over 100 K.", "rev-vdW-DF2": 698.0, "r²SCAN+rVV10": 773.0, "optB88-vdW": 698.0}, {"member": "Ru(dmbd)(CO)3", "note": "No temperature can be given in RPBE. Any metal from the precursor by itself grows at this compound face's rates, though it would soon cover the face, so such growth may be false. The precursor's carbon has no sink in the model's main runs, so any that stays shuts the face, and limits the growth by assumption. A lack of deposition by the precursor alone, or a window's upper end, is therefore no sign that it's stable. In the other limit, if its carbon can also become graphite with no barrier, which may be too easy, the precursor alone first goes on depositing at 425 °C in rev-vdW-DF2. Only bare C atoms and chains become graphite, so any other fragments can jam the face, and delay that by over 100 K.", "rev-vdW-DF2": 698.0, "r²SCAN+rVV10": 773.0, "optB88-vdW": 698.0}, {"member": "Ru(tmm)(CO)3", "note": "With shared crowding, 698 K. Any metal from the precursor by itself grows at this compound face's rates, though it would soon cover the face, so such growth may be false. The precursor's carbon has no sink in the model's main runs, so any that stays shuts the face, and limits the growth by assumption. A lack of deposition by the precursor alone, or a window's upper end, is therefore no sign that it's stable. In the other limit, if its carbon can also become graphite with no barrier, which may be too easy, the precursor alone first goes on depositing at 400 °C in rev-vdW-DF2. Only bare C atoms and chains become graphite, so any other fragments can jam the face, and delay that by over 100 K.", "rev-vdW-DF2": 673.0, "r²SCAN+rVV10": 698.0, "optB88-vdW": 698.0, "RPBE": 823.0}, {"member": "Ru3(CO)12", "note": "Any metal from the precursor by itself grows at this compound face's rates, though it would soon cover the face, so such growth may be false. The precursor's carbon has no sink in the model's main runs, so any that stays shuts the face, and limits the growth by assumption. A lack of deposition by the precursor alone, or a window's upper end, is therefore no sign that it's stable. In the other limit, if its carbon can also become graphite with no barrier, which may be too easy, the precursor alone first goes on depositing at 425 °C in rev-vdW-DF2. Only bare C atoms and chains become graphite, so any other fragments can jam the face, and delay that by over 100 K.", "rev-vdW-DF2": 698.0, "r²SCAN+rVV10": 773.0, "optB88-vdW": 698.0, "RPBE": 798.0}, {"member": "RuCp2", "note": "No temperature can be given in RPBE. The precursor's carbon has no sink in the model's main runs, so any that stays shuts the face, and limits the growth by assumption. A lack of deposition by the precursor alone, or a window's upper end, is therefore no sign that it's stable. In the other limit, if its carbon can also become graphite with no barrier, which may be too easy, the precursor alone first goes on depositing at 525 °C in rev-vdW-DF2. Only bare C atoms and chains become graphite, so any other fragments can jam the face, and delay that by over 100 K.", "rev-vdW-DF2": 798.0, "r²SCAN+rVV10": 848.0, "optB88-vdW": 748.0}, {"member": "[RuCl2(CO)3]2", "note": "Any metal from the precursor by itself grows at this compound face's rates, though it would soon cover the face, so such growth may be false. The precursor's carbon has no sink in the model's main runs, so any that stays shuts the face, and limits the growth by assumption. A lack of deposition by the precursor alone, or a window's upper end, is therefore no sign that it's stable. In the other limit, if its carbon can also become graphite with no barrier, which may be too easy, the precursor alone first goes on depositing at 475 °C in rev-vdW-DF2. Only bare C atoms and chains become graphite, so any other fragments can jam the face, and delay that by over 100 K.", "rev-vdW-DF2": 748.0, "r²SCAN+rVV10": 798.0, "optB88-vdW": 798.0, "RPBE": 848.0}], "agreement": {"all methods but RPBE": {"on_each_member's_sign": {"agree": 9, "disagree": 0}, "on_each_pair's_order": {"agree": 8, "disagree": 1, "too_close_to_tell": 27}}, "all methods": {"on_each_member's_sign": {"agree": 9, "disagree": 0}, "on_each_pair's_order": {"agree": 7, "disagree": 1, "too_close_to_tell": 28}}, "optB88-vdW against rev-vdW-DF2": {"on_each_member's_sign": {"agree": 9, "disagree": 0}, "on_each_pair's_order": {"agree": 12, "disagree": 1, "too_close_to_tell": 23}, "mean_difference": 2.78, "mean_absolute_difference_as_percent_of_the_mean_size": 2.7, "mean_absolute_difference_in_changes_between_members_as_percent_of_their_mean_size": 72.7}, "r²SCAN+rVV10 against rev-vdW-DF2": {"on_each_member's_sign": {"agree": 8, "disagree": 0}, "on_each_pair's_order": {"agree": 9, "disagree": 0, "too_close_to_tell": 19}, "mean_difference": 59.4, "mean_absolute_difference_as_percent_of_the_mean_size": 8.4, "mean_absolute_difference_in_changes_between_members_as_percent_of_their_mean_size": 46.0}, "RPBE against rev-vdW-DF2": {"on_each_member's_sign": {"agree": 4, "disagree": 0}, "on_each_pair's_order": {"agree": 2, "disagree": 0, "too_close_to_tell": 4}, "mean_difference": 112.0, "mean_absolute_difference_as_percent_of_the_mean_size": 16.0, "mean_absolute_difference_in_changes_between_members_as_percent_of_their_mean_size": 66.7}}}, {"quantity": "the width of the film's window of self-limited growth up to 400 °C, in K (25 for each temperature in it)", "methods_and_checks": ["Our own mean-field simulations of thermal ALD on one face of the film, every 25 °C from 50 to 650 °C, with rate constants from plane-wave DFT: rev-vdW-DF2's structures and vibrations, and each functional's single points. Doses are 10 Pa of the precursor for 2 s and 100 Pa of each co-reactant for 10 s. optB88-vdW is close kin to rev-vdW-DF2, and RPBE has no dispersion, which can give a molecule a false barrier to landing. The model has only the film's own surface and buries free carbon only where a quantity says so, so it can miss the decomposition that ends a real window. It assumes that by-products never return, so that an uphill cycle can run, that a dose of Si or B limits itself, and that just one layer of a compound film can react in a cycle, and mixes freely. It also assumes that H and a co-reactant's own species don't crowd the precursor's, though in DFT's layers they do. Many windows rest on that, so a note gives rev-vdW-DF2's value with shared crowding where it differs. Each cycle has its own list of steps, whose choice can change a carbon-bearing precursor's growth hundreds of times, and decide whether there is any. A full layer can jam, since a step's products need their whole size in it, which can give a false lack of growth. Growth can be very sensitive to those sizes: making one residue 7% smaller cut one cycle's a hundredfold, and giving fragments that differ only in H their own sizes, in place of one, moved some onsets by over 200 K, in several functionals alike. Growth counts as the film's where it's near its composition, the precursor doesn't go on depositing with its residues, and no one foreign solid stays favoured, with over one atom a nm² of its foreign elements on the face, through all the doses (in unlimited growth, the precursor's) of the last cycle, or of most of the last ones where they swing. One usually is after some dose, so a real film may be impure. Growth doesn't count as self-limited where a longer dose of the precursor, or of a co-reactant with Al or Zn, was found to raise the deposit steeply, to several layers. All four functionals put every checked deposition from a halide, a carbonyl or RuO4 too far uphill, by about half of its enthalpy's mean size, so a lack of growth, or etching, may be false even where they agree. This model missed our pass mark against published processes (70% of each outcome right, and temperatures within 50 K, better than guessing their median and 75% in order). So did an earlier version, whose cases guided its changes. It ran at its own doses, on flat faces, and is fitted to no case, but wasn't built blind to any. Growth counted, self-limited or not, at any temperature that the paper tried, unless one foreign solid stayed favoured. The figures are rev-vdW-DF2's. Its new cases are too few for a pass. Of 6 processes that grew the metal, it grew it in 3, but all of those are just old cases with one more dose. In 6 that grew an oxide or a nitride, it grew no metal, but nothing else either. For 7 precursors, its temperatures of decomposition were a mean 219 K from the published ones (42% of the absolute temperature; +162 K with its sign), or 120 K (23%; +40 K) if their carbon can become graphite, against 85 K for guessing their median. Many of the published ones are only upper bounds, and one is disputed. On the old cases, which are no test of the changes, it grew the metal in 19 of the 24 that did (RPBE in 4, and rev-vdW-DF2 in 2 if every adsorbate crowds every other), and wrongly in 3 of the 11 that didn't. It was off by 78 K (16%; +58 K) in 18 lowest reported temperatures of growth, against 47 K for guessing, and by 267 K (50%; +255 K) in 8 of decomposition, or 126 K (24%; +37 K) with graphite, against 86 K. Temperatures outside 50 to 650 °C count as those ends, and without graphite 9 of the 15 precursors didn't decompose below 650 °C. Most of the processes that grew the metal burn the ligands of Ru, Rh or Ir, and none confirms the model's growth from a chloride, or of a silicide or an aluminide. The model also missed our pass mark on published processes for Co, Cu, Ni, Pt, W and four nitrides, with no silicide or aluminide among them. They were listed beforehand, but the model was then changed after runs on closely related cycles, and a few weren't calculated. In rev-vdW-DF2 it grew the metal in 13 of 15 that did (7 if every adsorbate crowds every other, and 4 in RPBE), though two of those were only a Cu precursor's own decomposition. The count stayed at 13 until more of nitrogen's steps were added, which made it 14, but that came after these results had been seen, so the gain is no test. It grew the metal in just 2 of 12 more that had been set aside as poorer tests. It grew a conducting nitride in 2 of 10 that did, and only from 450 °C. Of 28 that gave an oxide, another nitride or nothing, it wrongly grew the conductor in 11 (4 with that crowding), and nothing in 14. With O₂ or O₃ as the only co-reactant, all 12 processes of Co, Cu, Ni and W really gave oxides, but it gave the metal in 7. It was off by a mean 122 K (23% of the absolute temperature; +89 K with its sign) in 11 lowest reported temperatures of growth, most of all on the nitrides, against 79 K for guessing their median. In 11 temperatures of decomposition, many only bounds and none on Cu or Ni, it was off by 264 K (51%; +264 K), or 135 K (26%; +84 K) with graphite, against 66 K. Those figures count as 650 °C the 2 that didn't grow below that, and the 7 that didn't decompose (1 with graphite)."], "members": [{"member": "Ru(C6H6)(chd)", "note": "Any metal from the precursor by itself grows at this compound face's rates, though it would soon cover the face, so such growth may be false. The precursor's carbon has no sink in the model's main runs, so any that stays shuts the face, and limits the growth by assumption. A lack of deposition by the precursor alone, or a window's upper end, is therefore no sign that it's stable. In the other limit, if its carbon can also become graphite with no barrier, which may be too easy, the precursor alone first goes on depositing at 475 °C in rev-vdW-DF2. Only bare C atoms and chains become graphite, so any other fragments can jam the face, and delay that by over 100 K.", "rev-vdW-DF2": 0.0, "r²SCAN+rVV10": 0.0, "optB88-vdW": 0.0, "RPBE": 0.0}, {"member": "Ru(CO)5", "note": "Any metal from the precursor by itself grows at this compound face's rates, though it would soon cover the face, so such growth may be false. The precursor's carbon has no sink in the model's main runs, so any that stays shuts the face, and limits the growth by assumption. A lack of deposition by the precursor alone, or a window's upper end, is therefore no sign that it's stable. In the other limit, if its carbon can also become graphite with no barrier, which may be too easy, the precursor alone first goes on depositing at 425 °C in rev-vdW-DF2. Only bare C atoms and chains become graphite, so any other fragments can jam the face, and delay that by over 100 K.", "rev-vdW-DF2": 0.0, "r²SCAN+rVV10": 0.0, "optB88-vdW": 0.0, "RPBE": 0.0}, {"member": "Ru(EtCp)2", "note": "Its outcome depends on steps whose tops weren't found. The precursor's carbon has no sink in the model's main runs, so any that stays shuts the face, and limits the growth by assumption. A lack of deposition by the precursor alone, or a window's upper end, is therefore no sign that it's stable. In the other limit, if its carbon can also become graphite with no barrier, which may be too easy, the precursor alone still stops up to 650 °C in rev-vdW-DF2. Other residues, or fragments that don't reach bare C, can still shut the face, so that is no sign of stability either.", "rev-vdW-DF2": 0.0, "r²SCAN+rVV10": 0.0, "optB88-vdW": 0.0, "RPBE": 0.0}, {"member": "Ru(Me-amd)2(CO)2", "note": "Its outcome depends on steps whose tops weren't found. Any metal from the precursor by itself grows at this compound face's rates, though it would soon cover the face, so such growth may be false. As the precursor lands, a ligand already lets go of much of its hold on the metal, so its binding includes that, and its first barriers aren't those of the whole molecule. Whether a search finds such a form is partly chance, and can make similar precursors' binding differ by over 2 eV. The precursor's carbon has no sink in the model's main runs, so any that stays shuts the face, and limits the growth by assumption. A lack of deposition by the precursor alone, or a window's upper end, is therefore no sign that it's stable. In the other limit, if its carbon can also become graphite with no barrier, which may be too easy, the precursor alone first goes on depositing at 400 °C in rev-vdW-DF2. Only bare C atoms and chains become graphite, so any other fragments can jam the face, and delay that by over 100 K.", "rev-vdW-DF2": 0.0, "r²SCAN+rVV10": 0.0, "optB88-vdW": 0.0, "RPBE": 0.0}, {"member": "Ru(acac)2(CO)2", "note": "As the precursor lands, a ligand already lets go of much of its hold on the metal, so its binding includes that, and its first barriers aren't those of the whole molecule. Whether a search finds such a form is partly chance, and can make similar precursors' binding differ by over 2 eV. The precursor's carbon has no sink in the model's main runs, so any that stays shuts the face, and limits the growth by assumption. A lack of deposition by the precursor alone, or a window's upper end, is therefore no sign that it's stable. In the other limit, if its carbon can also become graphite with no barrier, which may be too easy, the precursor alone still stops up to 650 °C in rev-vdW-DF2. Other residues, or fragments that don't reach bare C, can still shut the face, so that is no sign of stability either. Near or below the simulated amounts of O*, DFT's layers rebuild the face or react, so their saturation is unsure, and a real face may go on reacting.", "rev-vdW-DF2": 0.0, "r²SCAN+rVV10": 0.0, "optB88-vdW": 0.0, "RPBE": 0.0}, {"member": "Ru(acac)3", "note": "The precursor's carbon has no sink in the model's main runs, so any that stays shuts the face, and limits the growth by assumption. A lack of deposition by the precursor alone, or a window's upper end, is therefore no sign that it's stable. In the other limit, if its carbon can also become graphite with no barrier, which may be too easy, the precursor alone still stops up to 650 °C in rev-vdW-DF2. Other residues, or fragments that don't reach bare C, can still shut the face, so that is no sign of stability either. Near or below the simulated amounts of O*, DFT's layers rebuild the face or react, so their saturation is unsure, and a real face may go on reacting.", "rev-vdW-DF2": 0.0, "r²SCAN+rVV10": 0.0, "optB88-vdW": 0.0, "RPBE": 0.0}, {"member": "Ru(chd)(CO)3", "note": "Any metal from the precursor by itself grows at this compound face's rates, though it would soon cover the face, so such growth may be false. The precursor's carbon has no sink in the model's main runs, so any that stays shuts the face, and limits the growth by assumption. A lack of deposition by the precursor alone, or a window's upper end, is therefore no sign that it's stable. In the other limit, if its carbon can also become graphite with no barrier, which may be too easy, the precursor alone first goes on depositing at 425 °C in rev-vdW-DF2. Only bare C atoms and chains become graphite, so any other fragments can jam the face, and delay that by over 100 K.", "rev-vdW-DF2": 0.0, "r²SCAN+rVV10": 0.0, "optB88-vdW": 0.0, "RPBE": 0.0}, {"member": "Ru(dmbd)(CO)3", "note": "Any metal from the precursor by itself grows at this compound face's rates, though it would soon cover the face, so such growth may be false. The precursor's carbon has no sink in the model's main runs, so any that stays shuts the face, and limits the growth by assumption. A lack of deposition by the precursor alone, or a window's upper end, is therefore no sign that it's stable. In the other limit, if its carbon can also become graphite with no barrier, which may be too easy, the precursor alone first goes on depositing at 425 °C in rev-vdW-DF2. Only bare C atoms and chains become graphite, so any other fragments can jam the face, and delay that by over 100 K.", "rev-vdW-DF2": 0.0, "r²SCAN+rVV10": 0.0, "optB88-vdW": 0.0, "RPBE": 0.0}, {"member": "Ru(tmm)(CO)3", "note": "Any metal from the precursor by itself grows at this compound face's rates, though it would soon cover the face, so such growth may be false. The precursor's carbon has no sink in the model's main runs, so any that stays shuts the face, and limits the growth by assumption. A lack of deposition by the precursor alone, or a window's upper end, is therefore no sign that it's stable. In the other limit, if its carbon can also become graphite with no barrier, which may be too easy, the precursor alone first goes on depositing at 400 °C in rev-vdW-DF2. Only bare C atoms and chains become graphite, so any other fragments can jam the face, and delay that by over 100 K.", "rev-vdW-DF2": 0.0, "r²SCAN+rVV10": 0.0, "optB88-vdW": 0.0, "RPBE": 0.0}, {"member": "Ru3(CO)12", "note": "Any metal from the precursor by itself grows at this compound face's rates, though it would soon cover the face, so such growth may be false. The precursor's carbon has no sink in the model's main runs, so any that stays shuts the face, and limits the growth by assumption. A lack of deposition by the precursor alone, or a window's upper end, is therefore no sign that it's stable. In the other limit, if its carbon can also become graphite with no barrier, which may be too easy, the precursor alone first goes on depositing at 425 °C in rev-vdW-DF2. Only bare C atoms and chains become graphite, so any other fragments can jam the face, and delay that by over 100 K.", "rev-vdW-DF2": 0.0, "r²SCAN+rVV10": 0.0, "optB88-vdW": 0.0, "RPBE": 0.0}, {"member": "RuCl4", "note": "With shared crowding, 0 K. At 300 °C rev-vdW-DF2 favours solid C after Al(CH3)2Cl, by 1.01 eV an atom; and C after H2, by 0.80 eV an atom. The model keeps such atoms on top, for another dose to remove, so a real film may be less pure, or that solid. Any metal from the precursor by itself grows at this compound face's rates, though it would soon cover the face, so such growth may be false. RuCl3 (which is assumed to be as volatile as RuI3) leaves as fast as its vapour pressure in the model allows at 400 to 600 °C in rev-vdW-DF2; 350 to 600 °C in r²SCAN+rVV10; 425 to 650 °C in optB88-vdW. That rate is an upper bound, and the pressure can be several powers of ten off, so any etching, onset or end of growth there is unsure. Each functional takes free RuCl4 at its own lowest spin, with 0 unpaired electrons in rev-vdW-DF2, but 4 in r²SCAN+rVV10. On the face they all began from rev-vdW-DF2's spin, so one that favours another may bind it too weakly, by up to several tenths of an eV. In rev-vdW-DF2 at 300 °C more of the metal goes into Ru2Al3 than into RuAl. It counts as the film because the whole deposit is within 9 at.% of its composition. In rev-vdW-DF2 at 325 to 400 °C a dose converts or removes nearly all of the main solid in the one layer within reach, so with a deeper reach it might go on.", "r²SCAN+rVV10": 0.0}, {"member": "RuCp2", "note": "The precursor's carbon has no sink in the model's main runs, so any that stays shuts the face, and limits the growth by assumption. A lack of deposition by the precursor alone, or a window's upper end, is therefore no sign that it's stable. In the other limit, if its carbon can also become graphite with no barrier, which may be too easy, the precursor alone first goes on depositing at 525 °C in rev-vdW-DF2. Only bare C atoms and chains become graphite, so any other fragments can jam the face, and delay that by over 100 K.", "rev-vdW-DF2": 0.0, "r²SCAN+rVV10": 0.0, "optB88-vdW": 0.0, "RPBE": 0.0}, {"member": "RuF5", "note": "AlF or AlF3 or RuF4 (which is assumed to be as volatile as RhF4) leaves as fast as its vapour pressure in the model allows at 375 to 425 °C in rev-vdW-DF2; 175 and 475 to 575 °C in r²SCAN+rVV10; 150 to 175 and 425 °C in optB88-vdW. That rate is an upper bound, and the pressure can be several powers of ten off, so any etching, onset or end of growth there is unsure. In rev-vdW-DF2 at 400 °C a dose converts or removes nearly all of the main solid in the one layer within reach, so with a deeper reach it might go on. Near or below the simulated amounts of F*, DFT's layers rebuild the face or react, so their saturation is unsure, and a real face may go on reacting.", "rev-vdW-DF2": 0.0, "r²SCAN+rVV10": 0.0, "optB88-vdW": 0.0, "RPBE": 0.0}, {"member": "RuH2(PF3)4", "note": "Any metal from the precursor by itself grows at this compound face's rates, though it would soon cover the face, so such growth may be false. AlF3 leaves as fast as its vapour pressure in the model allows at 425 °C in optB88-vdW. That rate is an upper bound, and the pressure can be several powers of ten off, so any etching, onset or end of growth there is unsure.", "rev-vdW-DF2": 0.0, "r²SCAN+rVV10": 0.0, "optB88-vdW": 0.0, "RPBE": 0.0}, {"member": "RuO4", "note": "RuO3 leaves as fast as its vapour pressure in the model allows at 425 to 475 °C in rev-vdW-DF2. That rate is an upper bound, and the pressure can be several powers of ten off, so any etching, onset or end of growth there is unsure. Near or below the simulated amounts of O*, DFT's layers rebuild the face or react, so their saturation is unsure, and a real face may go on reacting.", "rev-vdW-DF2": 0.0, "r²SCAN+rVV10": 0.0, "optB88-vdW": 0.0, "RPBE": 0.0}, {"member": "[RuCl2(CO)3]2", "note": "Any metal from the precursor by itself grows at this compound face's rates, though it would soon cover the face, so such growth may be false. The precursor's carbon has no sink in the model's main runs, so any that stays shuts the face, and limits the growth by assumption. A lack of deposition by the precursor alone, or a window's upper end, is therefore no sign that it's stable. In the other limit, if its carbon can also become graphite with no barrier, which may be too easy, the precursor alone first goes on depositing at 475 °C in rev-vdW-DF2. Only bare C atoms and chains become graphite, so any other fragments can jam the face, and delay that by over 100 K. In rev-vdW-DF2 at 350 to 400 °C a dose converts or removes nearly all of the main solid in the one layer within reach, so with a deeper reach it might go on.", "rev-vdW-DF2": 0.0, "r²SCAN+rVV10": 0.0, "optB88-vdW": 0.0, "RPBE": 0.0}]}]}